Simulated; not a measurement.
{"series": "Slip in rock-salt ZrC", "what_changes": "the fault or slip", "about": "These values are gathered from the members' own records, and the series may have further members that aren't given here. A pair of members is compared in the methods that have both. The methods disagree on it if two put it in opposite orders, each by more than any stated margin, and it's otherwise too close to tell if one is within that margin. Signs are counted likewise. A percentage is null where the mean size is within the margin. Agreement between methods doesn't show that they're right.", "quantities": [{"quantity": "the highest energy on the straight path, in mJ/m²", "methods_and_checks": ["r²SCAN relaxed a member in our DFT code, with plane waves and PAW, and any other functional is a single point on that structure, scaled to its own volume but for HSE06 and TASK. The energy of slip hasn't been checked against measurements."], "members": [{"member": "slip by 1/2[1 -1 0] on (1 1 0)", "r2SCAN": 2116.0, "PBEsol": 2319.0, "RPBE": 1962.0, "LDA": 2409.0, "r2SCAN in VASP": 2116.0}, {"member": "slip by 1/2[1 -1 0] on (1 1 1)", "r2SCAN": 3285.0, "PBEsol": 3444.0, "RPBE": 3052.0, "LDA": 3565.0}, {"member": "slip by 1/2[1 1 0] on (0 0 1)", "r2SCAN": 2916.0, "PBEsol": 2940.0, "RPBE": 2642.0, "LDA": 3059.0}, {"member": "slip by 1/6[-1 -1 2] on (1 1 1)", "note": "The free path ends 0.67 Å to one side of the vector, so it leads to another fault.", "r2SCAN": 2759.0, "PBEsol": 2788.0, "RPBE": 2579.0, "LDA": 2862.0}], "agreement": {"margin": 5.0, "all methods": {"on_each_member's_sign": {"agree": 4, "disagree": 0}, "on_each_pair's_order": {"agree": 6, "disagree": 0}}, "PBEsol against r2SCAN": {"on_each_member's_sign": {"agree": 4, "disagree": 0}, "on_each_pair's_order": {"agree": 6, "disagree": 0}, "mean_difference": 104.0, "mean_absolute_difference_as_percent_of_the_mean_size": 3.7, "mean_absolute_difference_in_changes_between_members_as_percent_of_their_mean_size": 18.2}, "RPBE against r2SCAN": {"on_each_member's_sign": {"agree": 4, "disagree": 0}, "on_each_pair's_order": {"agree": 6, "disagree": 0}, "mean_difference": -210.0, "mean_absolute_difference_as_percent_of_the_mean_size": 7.6, "mean_absolute_difference_in_changes_between_members_as_percent_of_their_mean_size": 11.3}, "LDA against r2SCAN": {"on_each_member's_sign": {"agree": 4, "disagree": 0}, "on_each_pair's_order": {"agree": 6, "disagree": 0}, "mean_difference": 205.0, "mean_absolute_difference_as_percent_of_the_mean_size": 7.4, "mean_absolute_difference_in_changes_between_members_as_percent_of_their_mean_size": 19.3}}}]}